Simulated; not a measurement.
{"formula": "Rh6CuAl5", "space_group": "Cmmm", "property": "Bader charges", "method": {"name": "r²SCAN, with Bader's analysis of the density", "program": "our DFT code", "known_error": "In our tests on over 100 crystals, our DFT code's and VASP's mean charges of an element differed by 0.01 e in the median, and by about 0.3 e at most, in perchlorates, where our DFT code's match a calculation with all the electrons."}, "notes": ["Sites are numbered by element in the order of the structure's list, and are given only where an element's atoms differ by 0.05 e or more.", "A Bader charge is not an oxidation state: in a salt it's usually smaller, and in an alloy it also counts how the atoms share the space.", "Our own script averages the atoms' charges, and gives any maximum of the density on a bond between two like atoms of a non-metal or metalloid to those atoms.", "Electrons between the atoms, as in an electride, count as an atom's unless the density has a maximum there."], "structure": {"cell": {"a": 4.198, "b": 12.592, "c": 5.942}, "sites": [["Rh", "4k", 0, 0, 0.254], ["Rh", "8n", 0, 0.3317, 0.2501], ["Cu", "2b", 0.5, 0, 0], ["Al", "2c", 0.5, 0, 0.5], ["Al", "4i", 0, 0.163, 0], ["Al", "4j", 0, 0.1672, 0.5]], "relaxed_in": "r²SCAN", "starting_structure": "a guess, made by putting other elements into another crystal's structure, and relaxing or resizing it with learned potentials"}, "values": {"mean_charges_e": {"Rh": -1.76, "Cu": 0.16, "Al": 2.08}, "charges_of_unlike_sites_e": {"Rh1": -1.68, "Rh2": -1.8, "Al1": 2.07, "Al2": 2.05, "Al3": 2.12}, "mean_basin_volumes_Å3": {"Rh": 20.2, "Cu": 10.5, "Al": 5.0}}, "ground_state": {"method": "r²SCAN", "program": "our DFT code", "energy_above_hull_meV_per_atom": 0, "magnetic_order": "none"}, "run_times": {"this_property": ["Our DFT code, r²SCAN single point with Bader charges (12 atoms, 540 k-points): 46 s on 4 vCPUs (AMD EPYC)."]}}